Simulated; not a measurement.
{"formula": "AgSbF7", "space_group": "Pnma", "property": "band gap", "method": {"name": "HSE06, without phonons or spin–orbit coupling, but for the values that name the coupling", "program": "dft", "known_error": "We have no test on such magnets, and in our tests on 44 magnetic insulators of 3d metals HSE06 missed the measured gap by 0.7 eV on average."}, "notes": ["That is with the moments along c, and is only an estimate, since a magnet's band edges may be other states in the two methods.", "Coordinates of k are in the reciprocal axes of the conventional cell.", "The remaining notes are on the crystal's structure and ground state.", "r²SCAN can choose the wrong magnetic order, or give one to a crystal that really has none."], "structure": {"cell": {"a": 7.728, "b": 7.217, "c": 10.279}, "sites": [["Ag", "4c", 0.1342, 0.25, 0.2431], ["Sb", "4c", 0.2967, 0.25, 0.5575], ["F", "4c", 0.0185, 0.25, 0.024], ["F", "4c", 0.0805, 0.25, 0.6371], ["F", "4c", 0.387, 0.25, 0.193], ["F", "8d", 0.1228, 0.5613, 0.171], ["F", "8d", 0.2231, 0.0708, 0.4324]], "relaxed_in": "r²SCAN", "starting_structure": "a guess, made by putting other elements into another crystal's structure, and relaxing or resizing it with learned potentials"}, "values": {"band_gap_eV": 2.91, "gap_type": "indirect", "valence_top_at": "zone-boundary point k = (0.5, 0.5, 0.5)", "conduction_bottom_at": "zone-boundary point k = (0.5, 0, 0)", "least_direct_gap_eV": 2.97, "least_direct_gap_at": "zone-boundary point k = (0.5, 0, 0)", "band_gap_with_spin_orbit_eV": 2.86, "sizes_of_the_largest_moments_within_atomic_spheres_μB": {"Ag": 0.59}}, "ground_state": {"method": "r²SCAN", "program": "dft", "energy_above_hull_meV_per_atom": 0, "band_gap_eV": 1.04, "band_gap_with_spin_orbit_eV": 0.99, "magnetic_order": "antiferromagnetic"}, "notes_on_the_results": {"notes": ["The gap with spin–orbit coupling is HSE06's, less the 0.05 eV that the coupling takes from the gap in r²SCAN on this structure."]}, "run_times": {"this_property": ["HSE06 single point with band energies (36 atoms, 18 k-points, bands at 7 k-points, spin-polarised): 1.8 min on 32 vCPUs (AMD EPYC)."]}}